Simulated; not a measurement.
{"material": "Fm-3m SrO(100) on I-42d CuGaS₂(110)", "family": "junctions of semiconductors and insulators", "design": {"substrate": "CuGaS2", "film": "SrO", "fit": 1}, "method": "One abrupt interface between two stoichiometric slabs in vacuum, at 0 K, with the film strained to the substrate. Indices are on the axes of each space group's standard setting. Each crystal was relaxed beforehand in r²SCAN+rVV10 in VASP. The learned potential PET-MAD ranked its faces and endings, and with D3 chose the arrangement, and but for magnetic metals and some other magnets set the film's thinning and inner displacements and each slab's far face, which DFT holds as they are. r²SCAN+rVV10 in our DFT code (PAW, 480 eV, dipole correction) relaxed up to 6 Å on each side of the interface, and the same atoms of each slab alone, for up to three pairs of endings. The values are those of the pair with the highest work of separation less the cost of its two cuts, which is the potential's less what the bare slabs gain in DFT. Band edges are those of the unstrained bulk crystals in HSE06, plus any spin–orbit shift from r²SCAN in VASP, lined up by the atoms' potentials in each slab's middle, and followed to the interface along any field there.", "check_against_measurements": {"summary": "The valence offsets were compared with published measurements on 103 pairs, whatever face was measured, and the conduction offsets on 40, many of them derived from measured gaps. They were 0.91 and 0.93 eV off (root mean square). Half of the valence offsets were within 0.38 eV, but 19 missed by over 1 eV, and the worst by 3.9 eV. Sorted afterwards, those with a face that is said to be made neutral by a partly filled plane, or with a warning of a field, did no better than predicting no change, and those with a gap of over 6 eV were about 1.2 eV off. The work and the dipole are unchecked. About a fifth of the library was added after this comparison: most of its magnets, ordered alloys and semimetals, every crystal of over 24 atoms, and those with Pr, Nd or a noble gas.", "properties": {"valence offset": {"bar": "missed, with a mean error in a change of 0.92 eV, against a bar of 0.35 and 1.76 for predicting no change", "least_change_taken_as_resolved": "0.95 eV"}, "conduction offset": {"bar": "missed, with a mean error in a change of 0.70 eV, against a bar of 0.35 and 1.42 for predicting no change", "least_change_taken_as_resolved": "0.95 eV"}}}, "known_limit": "Our DFT code often warns that a k-mesh, which is shifted off Γ, lacks the crystal's symmetry. For 107 bulk crystals with that warning, the HSE06 gaps were within 0.1 eV of VASP's. Its effect on the slabs is untested.", "warnings": ["Nothing tests how far the two crystals would react in time, or whether this interface could be grown. Other faces, endings or oxygen contents can give very different values."], "substrate": {"formula": "CuGaS2", "space_group": "I-42d", "lattice_lengths_A": [5.306, 5.306, 10.462], "face": "(110)", "cells_in_the_ending": 1, "outer_planes_before_relaxing": "CuGaS₂, CuGaS₂ at 1.9 Å", "on_the_relaxed_bare_face": "each element's outermost atom lies at a depth of 0.0 Å for S, 0.8 Å for Cu and 0.8 Å for Ga", "hse06_gap_eV": 2.18, "r2scan_rvv10_gap_without_spin_orbit_coupling_eV": 1.28, "spin_orbit_coupling_included": true, "bare_ionisation_energy_eV": 6.03, "bare_electron_affinity_eV": 3.84}, "film": {"formula": "SrO", "space_group": "Fm-3m", "lattice_lengths_A": [5.149, 5.149, 5.149], "face": "(100)", "cells_in_the_ending": 1, "outer_planes_before_relaxing": "SrO, SrO at 2.6 Å", "on_the_relaxed_bare_face": "each element's outermost atom lies at a depth of 0.0 Å for Sr and 0.1 Å for O", "note": "The lattice lengths are the unstrained crystal's, and the bare levels the strained film's.", "hse06_gap_eV": 4.77, "r2scan_rvv10_gap_without_spin_orbit_coupling_eV": 3.75, "spin_orbit_coupling_included": true, "bare_ionisation_energy_eV": 4.77, "bare_electron_affinity_eV": -0.01}, "fit": "6 cells of SrO(100) on 2 of CuGaS₂(110), with [011] along [1-10], in 78.5 Å² and 180 atoms; the film is strained by +3.0% and −4.2% in the plane and +0.3% along its normal", "values": {"valence_offset_eV": -1.88, "conduction_offset_eV": 0.71, "work_of_separation_J_per_m2": 0.8, "shortest_distance_across_A": 1.9, "interface_dipole_eV": -3.14, "alignment": "straddling (type I), with the lower conduction edge in CuGaS₂ and the higher valence edge in CuGaS₂"}, "standard_errors": {}, "definitions": {"valence_offset_eV": "The film's valence edge less the substrate's.", "conduction_offset_eV": "The film's conduction edge less the substrate's.", "work_of_separation_J_per_m2": "The energy to part the interface into two relaxed slabs, with the film still strained.", "shortest_distance_across_A": "The shortest distance between an atom of the substrate and one of the film.", "interface_dipole_eV": "How far joining raises the film's levels against the substrate's, from where a common vacuum level puts them."}, "search": ["the learned potential PET-MAD, with D3's dispersion, relaxed 32 placings, and has a work of separation of 0.87 J/m² for this one", "CuGaS₂ ends, before relaxing and in one cell of its face, in CuGaS₂, CuGaS₂ at 1.9 Å", "SrO ends, before relaxing and in one cell of its face, in SrO, SrO at 2.6 Å"], "other_endings": [], "bonding": "shortest distance across 1.90 Å (O–Ga, the film's atom first); contacts within 1.17 times their covalent radii and 0.7 Å of both atoms' shortest: O–Ga 2.5 per nm² at 1.90–1.91 Å, Sr–S 6.4 per nm² at 2.81–3.39 Å", "structure": {"cell_A": [[4.373, 6.097, 0.0], [-8.502, 6.097, 0.0], [0.0, 0.0, 53.76]], "symbols": "S Cu Ga S S Cu Ga S S Cu Ga S S Cu Ga S S Cu Ga S S Cu Ga S S Cu Ga S S Cu Ga S S Cu Ga S S Cu Ga S S Cu Ga S S Cu Ga S S Cu Ga S S Cu Ga S S Cu Ga S S Cu Ga S S Cu Ga S S Cu Ga S S Cu Ga S S Cu Ga S S Cu Ga S S Cu Ga S S Cu Ga S S Cu Ga S Sr O Sr O Sr O Sr O Sr O Sr O Sr O Sr O Sr O Sr O Sr O Sr O Sr O Sr O Sr O Sr O Sr O Sr O Sr O Sr O Sr O Sr O Sr O Sr O Sr O Sr O Sr O Sr O Sr O Sr O Sr O Sr O Sr O Sr O Sr O Sr O Sr O Sr O Sr O Sr O Sr O Sr O", "substrate_atoms": 96, "positions_from_the_learned_potential_A": [[-1.05, 5.41, 7.62], [-1.37, 3.24, 8.15], [-5.57, 6.47, 8.14], [-5.25, 8.43, 7.3], [0.09, 2.28, 9.53], [-6.15, 8.97, 9.32], [-2.13, 6.09, 9.5], [2.2, 5.25, 9.5], [-5.24, 8.38, 11.36], [-5.29, 6.09, 11.36], [-1.01, 3.06, 11.37], [-1.02, 5.35, 11.38], [2.22, 5.34, 13.25], [0.0, 0.0, 13.25], [2.19, 3.05, 13.25], [0.03, 2.29, 13.25], [-1.0, 5.33, 15.12], [-1.03, 3.05, 15.13], [-5.28, 6.1, 15.13], [-5.25, 8.39, 15.13], [0.03, 2.29, 17.0], [2.19, 3.05, 17.0], [0.0, 0.0, 17.0], [2.22, 5.33, 17.0], [-5.25, 8.38, 18.88], [-5.28, 6.1, 18.88], [-1.03, 3.05, 18.88], [-1.0, 5.34, 18.88], [2.22, 5.34, 20.75], [0.0, 0.0, 20.75], [2.19, 3.05, 20.75], [0.03, 2.29, 20.76], [-1.0, 5.33, 22.63], [-3.1, 9.15, 22.63], [-5.28, 6.1, 22.63], [-5.25, 8.39, 22.63], [-0.01, 2.3, 24.51], [2.15, 3.05, 24.51], [-0.03, 0.03, 24.47], [2.21, 5.35, 24.51], [-5.28, 8.41, 26.39], [-5.29, 6.16, 26.19], [-3.16, 9.18, 26.22], [-0.89, 5.32, 26.35], [2.14, 5.26, 28.36], [4.03, 6.23, 27.79], [-6.13, 9.09, 28.45], [0.1, 2.28, 28.25], [-7.49, 5.41, 7.62], [-3.43, 9.33, 8.15], [0.86, 6.47, 8.14], [-3.19, 2.34, 7.3], [-1.98, 8.38, 9.53], [0.29, 8.97, 9.32], [4.31, 6.09, 9.5], [-4.24, 5.25, 9.5], [-3.17, 2.29, 11.36], [1.14, 6.09, 11.36], [-3.08, 9.16, 11.37], [-3.08, 11.44, 11.38], [-4.22, 5.34, 13.25], [-2.06, 6.1, 13.25], [-4.25, 3.05, 13.25], [-2.04, 8.38, 13.25], [-3.07, 11.43, 15.12], [-3.1, 9.15, 15.13], [1.15, 6.1, 15.13], [-3.19, 2.29, 15.13], [-2.03, 8.39, 17.0], [-4.25, 3.05, 17.0], [-2.06, 6.1, 17.0], [-4.22, 5.33, 17.0], [1.18, 8.38, 18.88], [1.15, 6.1, 18.88], [-3.1, 9.15, 18.88], [-7.44, 5.34, 18.88], [-4.22, 5.34, 20.75], [-2.06, 6.1, 20.75], [-4.25, 3.05, 20.75], [-2.04, 8.38, 20.76], [-3.07, 11.43, 22.63], [-1.03, 3.05, 22.63], [1.15, 6.1, 22.63], [-3.19, 2.29, 22.63], [-1.98, 8.37, 24.45], [0.21, 9.06, 24.66], [-2.04, 6.09, 24.51], [-4.18, 5.27, 24.45], [-3.21, 2.31, 26.66], [1.29, 6.13, 26.45], [-1.05, 3.04, 26.43], [-7.42, 5.36, 26.3], [-4.35, 5.47, 28.12], [-2.33, 6.2, 27.75], [-4.5, 3.3, 28.47], [-2.13, 8.38, 28.07], [2.94, 4.82, 46.46], [-3.05, 11.42, 46.39], [-7.42, 5.33, 43.91], [2.94, 4.82, 43.91], [2.94, 4.82, 41.32], [-7.42, 5.33, 41.32], [-7.42, 5.33, 38.74], [2.94, 4.82, 38.74], [2.94, 4.82, 36.16], [-7.42, 5.33, 36.16], [-7.4, 5.32, 33.58], [2.96, 4.75, 33.61], [2.97, 4.92, 31.06], [-7.36, 5.28, 31.15], [-2.72, 8.88, 46.46], [-0.21, 9.39, 46.39], [-4.59, 3.3, 43.91], [-2.73, 8.88, 43.91], [-2.72, 8.88, 41.32], [-4.59, 3.3, 41.32], [-4.59, 3.3, 38.74], [-2.72, 8.88, 38.74], [-2.72, 8.88, 36.16], [-4.59, 3.3, 36.16], [-4.58, 3.28, 33.57], [-2.74, 8.88, 33.48], [-2.74, 8.89, 30.84], [-0.11, 9.25, 30.36], [0.11, 6.85, 46.46], [2.62, 7.35, 46.39], [-1.75, 1.26, 43.91], [0.11, 6.85, 43.91], [0.11, 6.85, 41.32], [-1.75, 1.26, 41.32], [-1.75, 1.26, 38.74], [0.11, 6.85, 38.74], [0.11, 6.85, 36.16], [-1.75, 1.26, 36.16], [2.59, 7.37, 33.61], [0.1, 6.9, 33.58], [0.18, 6.68, 30.74], [2.59, 7.38, 31.22], [0.76, 1.77, 46.46], [-5.23, 8.37, 46.39], [-5.23, 8.38, 43.91], [0.76, 1.77, 43.91], [0.76, 1.77, 41.32], [-5.23, 8.38, 41.32], [-5.23, 8.38, 38.74], [0.76, 1.77, 38.74], [0.76, 1.77, 36.16], [-5.23, 8.38, 36.16], [-5.23, 8.37, 33.7], [0.82, 1.77, 33.59], [0.64, 1.73, 31.04], [-5.45, 8.5, 30.11], [-4.91, 5.84, 46.46], [-2.4, 6.34, 46.39], [-2.4, 6.34, 43.91], [-4.91, 5.83, 43.91], [-4.91, 5.84, 41.32], [-2.4, 6.34, 41.32], [-2.4, 6.34, 38.74], [-4.91, 5.84, 38.74], [-4.91, 5.84, 36.16], [-2.4, 6.34, 36.16], [-2.37, 6.33, 33.51], [-4.91, 5.85, 33.5], [-4.93, 5.91, 30.84], [-2.41, 6.36, 31.1], [-2.08, 3.8, 46.46], [0.43, 4.31, 46.39], [0.43, 4.31, 43.91], [-2.08, 3.8, 43.91], [-2.08, 3.8, 41.32], [0.43, 4.31, 41.32], [0.43, 4.31, 38.74], [-2.08, 3.8, 38.74], [-2.08, 3.8, 36.16], [0.43, 4.31, 36.16], [0.41, 4.33, 33.6], [-2.14, 3.79, 33.55], [-1.96, 3.8, 30.84], [0.43, 4.27, 31.23]], "relaxed_positions_A": [[-1.05, 5.41, 7.62], [-1.37, 3.24, 8.15], [-5.57, 6.47, 8.14], [-5.25, 8.43, 7.3], [0.09, 2.28, 9.53], [-6.15, 8.97, 9.32], [-2.13, 6.09, 9.5], [2.2, 5.25, 9.5], [-5.24, 8.38, 11.36], [-5.29, 6.09, 11.36], [-1.01, 3.06, 11.37], [-1.02, 5.35, 11.38], [2.22, 5.34, 13.25], [0.0, 0.0, 13.25], [2.19, 3.05, 13.25], [0.03, 2.29, 13.25], [-1.0, 5.33, 15.12], [-1.03, 3.05, 15.13], [-5.28, 6.1, 15.13], [-5.25, 8.39, 15.13], [0.03, 2.29, 17.0], [2.19, 3.05, 17.0], [0.0, 0.0, 17.0], [2.22, 5.33, 17.0], [-5.25, 8.38, 18.88], [-5.28, 6.1, 18.88], [-1.03, 3.05, 18.88], [-1.0, 5.34, 18.88], [2.22, 5.34, 20.75], [0.0, 0.0, 20.75], [2.19, 3.05, 20.75], [0.03, 2.29, 20.76], [-1.0, 5.33, 22.63], [-3.1, 9.15, 22.63], [-5.28, 6.1, 22.63], [-5.25, 8.39, 22.63], [-0.0, 2.3, 24.51], [2.15, 3.07, 24.5], [-0.02, 0.03, 24.47], [2.21, 5.35, 24.51], [-5.29, 8.42, 26.39], [-5.3, 6.17, 26.19], [-3.16, 9.18, 26.23], [-0.88, 5.32, 26.35], [2.13, 5.26, 28.37], [4.01, 6.22, 27.79], [-6.13, 9.08, 28.46], [0.1, 2.27, 28.26], [-7.49, 5.41, 7.62], [-3.43, 9.33, 8.15], [0.86, 6.47, 8.14], [-3.19, 2.34, 7.3], [-1.98, 8.38, 9.53], [0.29, 8.97, 9.32], [4.31, 6.09, 9.5], [-4.24, 5.25, 9.5], [-3.17, 2.29, 11.36], [1.14, 6.09, 11.36], [-3.08, 9.16, 11.37], [-3.08, 11.44, 11.38], [-4.22, 5.34, 13.25], [-2.06, 6.1, 13.25], [-4.25, 3.05, 13.25], [-2.04, 8.38, 13.25], [-3.07, 11.43, 15.12], [-3.1, 9.15, 15.13], [1.15, 6.1, 15.13], [-3.19, 2.29, 15.13], [-2.03, 8.39, 17.0], [-4.25, 3.05, 17.0], [-2.06, 6.1, 17.0], [-4.22, 5.33, 17.0], [1.18, 8.38, 18.88], [1.15, 6.1, 18.88], [-3.1, 9.15, 18.88], [-7.44, 5.34, 18.88], [-4.22, 5.34, 20.75], [-2.06, 6.1, 20.75], [-4.25, 3.05, 20.75], [-2.04, 8.38, 20.76], [-3.07, 11.43, 22.63], [-1.03, 3.05, 22.63], [1.15, 6.1, 22.63], [-3.19, 2.29, 22.63], [-1.98, 8.38, 24.46], [0.2, 9.07, 24.65], [-2.04, 6.09, 24.5], [-4.18, 5.28, 24.46], [-3.21, 2.31, 26.66], [1.28, 6.13, 26.45], [-1.05, 3.03, 26.42], [-7.42, 5.36, 26.31], [-4.36, 5.48, 28.13], [-2.34, 6.18, 27.73], [-4.5, 3.3, 28.47], [-2.12, 8.37, 28.08], [2.94, 4.82, 46.47], [-3.05, 11.42, 46.39], [-7.42, 5.33, 43.91], [2.94, 4.82, 43.91], [2.94, 4.82, 41.33], [-7.42, 5.33, 41.33], [-7.42, 5.33, 38.74], [2.94, 4.82, 38.74], [2.94, 4.82, 36.16], [-7.42, 5.33, 36.16], [-7.4, 5.32, 33.59], [2.96, 4.76, 33.62], [2.97, 4.92, 31.07], [-7.36, 5.29, 31.17], [-2.73, 8.88, 46.47], [-0.22, 9.39, 46.39], [-4.59, 3.3, 43.91], [-2.73, 8.88, 43.91], [-2.73, 8.88, 41.33], [-4.59, 3.29, 41.33], [-4.59, 3.29, 38.74], [-2.73, 8.88, 38.74], [-2.73, 8.88, 36.16], [-4.59, 3.29, 36.16], [-4.58, 3.28, 33.57], [-2.75, 8.88, 33.5], [-2.75, 8.89, 30.84], [-0.1, 9.25, 30.38], [0.11, 6.85, 46.47], [2.62, 7.35, 46.39], [-1.75, 1.26, 43.91], [0.1, 6.85, 43.91], [0.11, 6.85, 41.33], [-1.76, 1.26, 41.33], [-1.76, 1.26, 38.74], [0.11, 6.85, 38.74], [0.11, 6.85, 36.16], [-1.76, 1.26, 36.16], [2.58, 7.37, 33.62], [0.1, 6.91, 33.59], [0.18, 6.68, 30.74], [2.59, 7.38, 31.24], [0.75, 1.77, 46.47], [-5.24, 8.37, 46.39], [-5.24, 8.38, 43.91], [0.75, 1.77, 43.91], [0.75, 1.77, 41.33], [-5.24, 8.38, 41.33], [-5.24, 8.38, 38.74], [0.75, 1.77, 38.74], [0.75, 1.77, 36.16], [-5.24, 8.38, 36.16], [-5.23, 8.37, 33.7], [0.82, 1.77, 33.6], [0.64, 1.73, 31.05], [-5.45, 8.51, 30.13], [-4.91, 5.83, 46.47], [-2.4, 6.34, 46.39], [-2.4, 6.34, 43.91], [-4.92, 5.83, 43.91], [-4.91, 5.84, 41.33], [-2.4, 6.34, 41.33], [-2.4, 6.34, 38.74], [-4.91, 5.84, 38.74], [-4.91, 5.84, 36.16], [-2.4, 6.34, 36.16], [-2.38, 6.33, 33.52], [-4.91, 5.85, 33.52], [-4.93, 5.92, 30.84], [-2.41, 6.37, 31.12], [-2.08, 3.8, 46.47], [0.43, 4.3, 46.39], [0.43, 4.31, 43.91], [-2.08, 3.8, 43.91], [-2.08, 3.8, 41.33], [0.43, 4.31, 41.33], [0.43, 4.31, 38.74], [-2.08, 3.8, 38.74], [-2.08, 3.8, 36.16], [0.43, 4.31, 36.16], [0.41, 4.33, 33.6], [-2.14, 3.79, 33.56], [-1.96, 3.81, 30.83], [0.42, 4.27, 31.25]], "largest_force_eV_per_A": 0.062}, "run_times": ["structure search with the learned potential PET-MAD and D3 (180 atoms): 187 s on 16 vCPUs (AMD EPYC).", "r²SCAN+rVV10 potentials and edges of a bulk crystal in our DFT code, 2 runs (2 to 8 atoms): 6 to 7 s each on 16 vCPUs (AMD EPYC, Intel Xeon).", "HSE06 band edges of a bulk crystal in our DFT code, 2 runs (2 to 8 atoms): 6 to 11 s each on 16 vCPUs (AMD EPYC, Intel Xeon).", "r²SCAN+rVV10 relaxation of a slab in our DFT code, 3 runs (84 to 180 atoms): 38 to 397 s each on 16 vCPUs (AMD EPYC, Intel Xeon).", "r²SCAN+rVV10 single point of a slab in our DFT code, 3 runs (84 to 180 atoms): 23 to 342 s each on 16 vCPUs (AMD EPYC)."]}